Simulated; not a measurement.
{"reaction": "Ir(MeCp)(cod) + Al(CH3)3 → Ir(CH3)(cod) + Al(MeCp)(CH3)2", "what": "Exchange of ligands in the gas: MeCp on Ir changes places with CH3 on the Al of Al(CH3)3.", "abbreviations": {"MeCp": "methylcyclopentadienyl, C6H7", "cod": "1,5-cyclooctadiene, C8H12"}, "about": "One reaction of two uncharged molecules in the gas. The first is a precursor for atomic layer or chemical vapour deposition, a fragment of one or the product of its earlier exchanges, and the other a co-reactant, etchant, by-product or radical that it may meet. Such reactions run where doses overlap, and are only analogues of those on a surface. The reaction was listed by rule, so the same pair may react faster in another way, and its molecules may never have been made. Each is taken as a monomer, though some, such as BH3 and many of Al's, dimerise. Formulas show which atoms are joined, and no multiple bonds.", "method": {"program": "PySCF 2.15.1, in Gaussian basis sets with density fitting. Elements beyond Kr have scalar-relativistic core potentials, and lighter ones no relativity.", "search": "The learned potential OrbMol-v2 searched each molecule's shapes, conformers and spins. It sought the path from random guesses with the bonds half made, and by drawing the free molecules together, and followed each saddle down on both sides. Isomers of one complex are taken to interconvert freely.", "structures": "The lowest few forms of each molecule and the lowest path's saddles were relaxed in ωB97X-D3(BJ), in def2-TZVP with def2-SVP on C and H. So were that path's intermediates, and the reactants' complex and the deepest one where the potential binds them by over 34 kJ/mol, in one whole spin. That functional also gave the harmonic vibrations (by finite differences), the dipoles, the Mayer bond orders and the Hirshfeld charges, whose free atoms are spherical, spin-restricted Hartree–Fock ones.", "energies": "Single points on those structures in def2-TZVPD, with no counterpoise correction. ωB97M-V is the main method, and each molecule has the spin that is lowest in it. Open shells are unrestricted, and so is a singlet saddle, pair's complex or molecule with a partly filled d shell, where ωB97X-D3(BJ) finds that lower. Those states were tested for stability only in that functional, from which the others start. The d⁰ molecules of Cr, Ru and Os were tested too, unless a doubt says otherwise, but are taken as open shells only where all four functionals prefer that by 8 kJ/mol or more, since exact exchange favours it. Other singlet molecules are restricted and untested. r²SCAN has no exact exchange, and usually puts barriers too low. Spin–orbit coupling is left out, but for the levels of free O, OH and halogen atoms, which are from separate first-order PBE0 runs in our DFT code.", "thermal_terms": "Ideal gases at 1 bar, of rigid rotors with unscaled harmonic vibrations, each in one conformer. The entropy of modes under about 100 cm⁻¹ is damped by Grimme's formula. All the methods share these terms.", "rates": "Transition-state theory from the free reactants over each saddle, with Eckart's tunnelling. That is in series with their meeting, as hard spheres 5 Å across, and with the products' parting, by detailed balance with such a meeting (or for a single product, with its falling apart at kT/h). They're forward rates, in the limit of high pressure, with any complex in a steady state. An error of 10 kJ/mol changes one eightfold at 300 °C. The shared entropies' error can be tenfold too, and isn't in the spread."}, "known_errors": ["Against measurements on small molecules, ωB97M-V missed three of our five marks. Its reaction enthalpies are off by 7 kJ/mol on average (8%) in 27 cases with no transition metal, which passed, and by 20 (24%) in 14 with one, which missed. Its 16 rates of abstraction are off threefold on average, which passed. Its 12 other rates are off twentyfold, and their changes between like cases by 106%, which missed. The worst are its only two of transition metals: Ti(NMe2)4 with NH3 is ten million times too slow, for no known reason, and Fe(CO)4 with H2, which changes spin, 20,000 times too fast. Its 20 activation energies are off by 7 kJ/mol (42%), which missed. In that order CCSD(T), which lacks that Ti case, is off by 6%, 16%, elevenfold, eightfold and 21%. Four more cases have no calculated rate. Nearly all the rates are of silanes and germanes, and none is of Mo, W, Ru, Rh or Ir, nor of an exchange between centres, a silylation, an addition to an oxo or a transfer of O.", "In 47 random cases with a rate, most of them small, a separate search from other random starts gave one over ten times higher in 1 (2%), by 300,000 times, and over ten times lower in 2.", "DFT refines only the potential's lowest saddle for a stage, unless that fails. "], "molecules": {"Ir(MeCp)(cod)": {"spin": "singlet", "reacting_bonds": ["Ir–C 2.20 Å, order 0.47; summed over that group's 5 donor atoms, 1.95"], "charges_e": ["Ir +0.19"], "dipole_D": 1.23, "symmetry_number": 1}, "Al(CH3)3": {"spin": "singlet", "reacting_bonds": ["Al–C 1.96 Å, order 1.05"], "dipole_D": 0.01, "symmetry_number": 6}, "Ir(CH3)(cod)": {"spin": "singlet", "reacting_bonds": ["Ir–C 2.07 Å, order 0.90"], "charges_e": ["Ir +0.25"], "dipole_D": 1.55, "symmetry_number": 1}, "Al(MeCp)(CH3)2": {"spin": "singlet", "reacting_bonds": ["Al–C 2.25 Å, order 0.43; summed over that group's 5 donor atoms, 1.84"], "charges_e": ["Al +0.49"], "dipole_D": 1.22, "symmetry_number": 1}}, "reaction_enthalpy_at_298_K_kJ_mol": {"ωB97M-V": 183.3, "PW6B95-D3(BJ)": 166.3, "PBE0-D3(BJ)": 171.8, "r²SCAN-D4": 159.8, "range": "23.5 kJ/mol, 14% of their mean size", "signs": "agree"}, "of_which_zero_point_kJ_mol": -1.1, "reaction_entropy_at_298_K_J_mol_K": 20.7, "ωB97M-V_reaction_free_energy_at_1_bar_kJ_mol": {"100 °C": 175.2, "200 °C": 172.6, "300 °C": 169.9, "400 °C": 167.1}, "paths": [{"whole_spin": "singlet", "tries": 104, "path": "The lowest found. A lower one may exist.", "stages": [{"imaginary_mode_cm-1": "61i", "enthalpy_over_the_free_reactants_at_298_K_kJ_mol": {"ωB97M-V": 42.9, "PW6B95-D3(BJ)": 32.7, "PBE0-D3(BJ)": 30.4, "r²SCAN-D4": 16.8, "range": "26.1 kJ/mol, 85% of their mean size", "signs": "agree"}, "of_which_zero_point_kJ_mol": 8.2, "entropy_at_298_K_J_mol_K": -206.3, "parting": ["Ir–C 2.17 Å, order 0.68; summed over that group's 5 donor atoms, 1.12", "Al–C 2.60 Å, order 0.21"], "forming": ["Ir–C 2.13 Å, order 0.95", "Al–C 3.06 Å, order 0.07; summed over that group's 5 donor atoms, 0.10"], "other_bonds_between_the_two": ["Ir–Al 2.37 Å, order 0.65"], "charge_on_the_first_reactants_atoms_e": 0.08, "structure_Å": "Ir 0.00 0.00 0.00; C 1.65 -3.46 2.14; H 2.45 -3.66 1.42; H 0.74 -3.99 1.80; H 1.93 -3.89 3.11; C 1.38 -1.99 2.26; C 0.55 -1.38 3.27; H 0.05 -1.92 4.07; C 0.46 -0.03 3.01; H -0.07 0.71 3.62; C 1.20 0.28 1.79; H 1.74 1.22 1.71; C 1.81 -0.99 1.40; H 2.56 -1.13 0.61; C 1.52 1.08 -1.13; H 2.47 0.99 -0.59; C 0.60 2.00 -0.61; H 0.89 2.56 0.28; C -0.49 2.68 -1.42; H -0.06 3.48 -2.05; H -1.17 3.19 -0.71; C -1.31 1.70 -2.27; H -0.89 1.60 -3.28; H -2.33 2.09 -2.41; C -1.39 0.32 -1.63; H -2.40 0.00 -1.35; C -0.49 -0.73 -1.93; H -0.88 -1.75 -1.84; C 0.71 -0.61 -2.85; H 1.34 -1.49 -2.69; H 0.39 -0.66 -3.91; C 1.55 0.66 -2.60; H 1.21 1.49 -3.23; H 2.59 0.47 -2.90; Al -1.77 1.02 1.20; C -1.40 2.68 2.19; H -1.89 3.54 1.69; H -1.86 2.62 3.20; H -0.34 2.92 2.32; C -3.69 0.64 1.12; H -4.02 -0.05 0.33; H -4.26 1.59 1.02; H -4.00 0.20 2.09; C -1.31 -1.50 0.75; H -0.73 -2.41 0.59; H -1.59 -1.52 1.82; H -2.24 -1.60 0.17"}], "lowest_complexes_found": [{"what": "the products' complex", "enthalpy_over_the_free_reactants_at_298_K_kJ_mol": {"ωB97M-V": 18.3, "PW6B95-D3(BJ)": 4.5, "PBE0-D3(BJ)": 3.5, "r²SCAN-D4": -12.4, "range": "30.7 kJ/mol, 317% of their mean size", "signs": "differ"}, "entropy_at_298_K_J_mol_K": -196.5, "parting": ["Ir–C 2.27 Å, order 0.51; summed over that group's 5 donor atoms, 0.85", "Al–C 2.90 Å, order 0.09"], "forming": ["Ir–C 2.08 Å, order 1.02", "Al–C 2.18 Å, order 0.48; summed over that group's 5 donor atoms, 0.62"], "other_bonds_between_the_two": ["Ir–Al 2.46 Å, order 0.53"], "charge_on_the_first_reactants_atoms_e": 0.19}]}], "rates": {"°C": [100, 200, 300, 400], "log10_rate_constant_cm3_per_molecule_and_s": {"ωB97M-V": [-34.2, -28.6, -25.0, -22.5], "PW6B95-D3(BJ)": [-31.8, -26.8, -23.5, -21.2], "PBE0-D3(BJ)": [-32.6, -27.4, -24.0, -21.6], "r²SCAN-D4": [-30.9, -26.1, -22.9, -20.7], "range": [3.3, 2.5, 2.1, 1.8]}, "ωB97M-V_log10_chance_per_collision": [-24.6, -19.2, -15.6, -13.1], "ωB97M-V_limited_at_300_°C_by": "the products' parting, so this is only a ceiling, and the need to line up can make the real rate far lower", "ωB97M-V_tunnelling_factor_at_the_highest_saddle": [1.0, 1.0, 1.0, 1.0]}, "doubts": ["Some of these results are doubtful; see the notes after them."], "notes_on_the_results": {"doubts": ["On the potential the singlet saddle's descent towards the reactants stops in a strained form, about 84 kJ/mol over them. The way between the two wasn't sought, so the barrier may be higher."]}, "run_times": ["search over shapes, conformers and spins, with the learned potential OrbMol-v2, 2 runs (25 to 34 atoms): 85 to 148 s each on 16 vCPUs (Intel Xeon).", "ωB97X-D3(BJ) relaxations and vibrations, and single points in four functionals, in PySCF (34 atoms): 7,459 s on 16 vCPUs (Intel Xeon).", "search over shapes, conformers and spins, with the learned potential OrbMol-v2, 2 runs (13 to 22 atoms): 26 to 129 s each on 4 vCPUs (AMD EPYC).", "ωB97X-D3(BJ) relaxations and vibrations, and single points in four functionals, in PySCF (13 atoms): 320 s on 4 vCPUs (AMD EPYC).", "ωB97X-D3(BJ) relaxations and vibrations, and single points in four functionals, in PySCF, 2 runs (22 to 25 atoms): 1,287 to 2,381 s each on 8 vCPUs (AMD EPYC).", "search for a reaction's path, with the learned potential OrbMol-v2 (47 atoms): 4,919 s on 16 vCPUs (AMD EPYC).", "ωB97X-D3(BJ) saddle search and vibrations, and single points in four functionals, in PySCF (47 atoms): 8,375 s on 32 vCPUs (AMD EPYC).", "ωB97X-D3(BJ) relaxation of a complex, its vibrations, and single points in four functionals, in PySCF (47 atoms): 11,601 s on 32 vCPUs (AMD EPYC)."]}